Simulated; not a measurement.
{"property": "local vibrational modes of a defect", "host": "3C-SiC", "formula": "SiC", "defect": "Al on a site of Si paired with an interstitial H", "symbol": "Al_Si–H_i", "charge": "0", "space_group_of_the_host": "F-43m", "series": ["Local modes of an interstitial H paired with another defect, in 3C-SiC", "Local modes of Al_Si–H_i in 3C-SiC, by charge", "Local modes of Al_Si–H_i(0) across hosts"], "method": "Every value is calculated by DFT, and not measured, in the plane-wave PAW program VASP 6.6.1, and is in the meta-GGA r²SCAN unless it's under another method's name. The cell has 90 sites, on the lattice of r²SCAN in our DFT code, with one mean-value k-point, a cutoff of 500 eV and the PAW files Al, C_GW_new, H_GW and Si. Each run began with a rough one in PBEsol. The form and spin that it starts from were the lowest at this charge in HSE06, in a search of many sites, shapes and spins in our DFT code, on an earlier build, in which this charge is stable for some Fermi levels. That leaves out states whose carrier spreads into the host's bands. Such a search misses a lower form in about 4% of cases. r²SCAN relaxed that start, and moved each light atom (H#1 and Al#2) by ±0.02 Å along three axes. The other force constants began as the perfect supercell's in r²SCAN, with guessed springs for new bonds. Those that a local mode needs were then calculated, by further moves along it, until at least 95% of it lay along calculated moves. That analysis is by our own code. To compare methods, the screened hybrid HSE06 and the GGAs PBEsol and RPBE were each set to relax the defect in that cell, and to move it there along the highest of those modes, up to three (only the highest of a degenerate set), allowing for a small change in their shape. All keep that one lattice. Each method's own would change its values. A stretch's anharmonic levels solve Schrödinger's equation on r²SCAN's curve along that mode alone. That leaves out its coupling to bends, rotation and the neighbours' own motion, which matters most for H between two atoms or in a strong hydrogen bond. There is no dispersion term, spin–orbit coupling, temperature or zero-point expansion of the lattice.", "lab_check": "For modes of H, r²SCAN passed a check against 43 measured lines, mostly stretches, in Si, Ge, III–V and II–VI compounds and oxides. Taking the anharmonic fundamental where one is given, it was 3.3% off on average and 12% at worst, and its changes between defects in one host were 15% off, with the right sign in all 61 that were over 3%. Ten of those stretches have only a harmonic value, which was 5% too high on average. With the same anharmonic shifts, HSE06 was about 4% off (mostly too high), PBEsol 6% (mostly too low) and RPBE 3%. For modes of heavier atoms, r²SCAN passed a check against 45 measured lines in semiconductors, with none in an oxide. It found no mode for one. Its harmonic values of the rest were 2.0% off on average and 9% at worst, and its changes between defects in one host were 8% off, with the right sign in 269 of the 270 that were over 3%. HSE06 was about 2% off, and PBEsol and RPBE 3 to 4% too low. Over both H and heavier atoms, 45 isotope shifts were 4.6% off. Most of the measured lines were read in abstracts, reviews and tables, and no mode in a gap of the host's bands was among them.", "known_error": "In 95 defects in oxides, nitrides and other crystals with wide gaps, a cell of about twice this size changed local modes by 0.5% on average and 2.6% at most, but for one that relaxed otherwise. A 2×2×2 k-mesh changed those of about 120 defects by 0.2% on average and 3% at most. Harder PAW files at 950 eV changed 115 defects' modes by 0.5% on average and 7% at most. Moving every atom changed three defects' by at most 0.2%. A mode near a band's edge can count as local in one cell and not in another, and one can be missed if it's weakly localised, above all in a gap, or if it lies mostly on a displaced neighbour. Under 1,000 cm⁻¹ HSE06's values, which come from its forces, are now and then rough. ", "definitions": "A local mode here lies outside the perfect crystal's phonon bands (over 1% above their top, or in a gap and 2.5% clear of them), and has at least 30% of its kinetic energy on the light atoms and their neighbours. The defect's other atoms may have modes of their own, which are given apart, and only where they were calculated and lie over 2% above the bands. The point group is that of the atoms within about 3 Å of the defect, to 0.05 Å. Modes that it makes degenerate are given as one, at their mean, since the cell's shape and its k-points can split them, and can lower the point group too. Wavenumbers are harmonic unless they're called anharmonic, and are for each element's commonest isotope. Whether a mode shows in infrared absorption or Raman scattering isn't calculated. A light atom's force constants and own wavenumbers are with every other atom held, along its three principal axes, and aren't lines of a spectrum. Its quartiles are those of the wavenumbers among which its kinetic energy along that axis is shared once all atoms move. Inside the host's bands these are rough, since they rest mostly on the perfect crystal's force constants, and are no sharp lines. A small v is a vacancy.", "structure_in_r²SCAN": {"shape": "One H lies between the sites, with 1 C at 1.10 Å. One Al lies on a 4-fold site of Si, with 1 H at 1.69 Å and 4 C at 1.90 to 2.31 Å. Those two atoms are 1.69 Å apart.", "point_group": "Cs", "atoms_Å": {"H#1": "0.000 0.000 0.000", "Al#2": "-0.486 -0.492 -1.537", "C#3": "0.780 0.778 -0.086", "C#4": "0.792 -1.533 -2.491", "C#5": "-1.528 0.788 -2.490", "C#6": "-1.500 -1.504 -0.192"}, "largest_force_left_eV/Å": 0.007}, "electrons_in_r²SCAN": {"net_spin_μB": 0, "least_gap_within_one_spin_at_the_k_point_eV": 2.76, "energies_of_other_net_spins_above_it_unrelaxed_eV": {"2 μB": 2.75}}, "top_of_the_host's_phonon_bands_in_r²SCAN": "965 cm⁻¹, from the force constants of a perfect cell of 216 sites. Those lack the long-range field of the longest longitudinal optical waves, which may lie higher, or in a gap. Without that field a gap among the optical bands can also close, and a mode in it then isn't listed.", "local_modes": [{"r²SCAN_wavenumber_cm⁻¹": 2840, "degeneracy": 1, "lies": "194% above the host's phonon bands", "motion": "It mainly stretches C#3–H#1.", "shares_of_its_kinetic_energy": {"H#1": 0.93, "C#3": 0.07}, "moves_for_a_longest_of_1": {"H#1": "-0.71 -0.71 -0.04", "C#3": "0.06 0.06 -0.01"}, "changes_of_bonds_with_those_moves": {"H#1–C#3": 1.07, "H#1–Al#2": -0.45}, "direction_of_H#1's_move": "3° from a ⟨110⟩ direction", "isotopes_in_r²SCAN": [{"change": "D in place of H at H#1", "wavenumber_cm⁻¹": 2085, "shift_cm⁻¹": -755.0, "ratio_of_H's_to_D's": 1.362}, {"change": "¹³C in place of ¹²C at C#3", "wavenumber_cm⁻¹": 2832, "shift_cm⁻¹": -8.0}], "anharmonic_in_r²SCAN": {"fundamental_cm⁻¹": "not given, as the stretch pulls on the neighbours too hard for one coordinate to describe it, which makes its harmonic value rough too", "change_in_C#3–H#1_in_Å_and_energy_in_eV": ["-0.286 2.185", "-0.143 0.390", "0.000 0.000", "0.143 0.209", "0.286 0.613", "0.428 1.008", "0.571 1.301"]}, "by_method_cm⁻¹": {"r²SCAN": 2840, "HSE06": 2866, "PBEsol": 2617, "RPBE": 2719}, "methods'_range_as_%_of_their_mean": 9.0}, {"r²SCAN_wavenumber_cm⁻¹": 1477, "degeneracy": 1, "lies": "53% above the host's phonon bands", "motion": "H#1 moves across its bond to C#3: a bend, or wag.", "shares_of_its_kinetic_energy": {"H#1": 0.93, "C#3": 0.03, "Al#2": 0.03}, "moves_for_a_longest_of_1": {"H#1": "0.00 0.01 1.00", "C#3": "0.04 0.04 -0.02"}, "changes_of_bonds_with_those_moves": {"H#1–C#3": 0.13, "H#1–Al#2": 0.95}, "direction_of_H#1's_move": "0° from a ⟨100⟩ direction", "isotopes_in_r²SCAN": [{"change": "D in place of H at H#1", "wavenumber_cm⁻¹": 1085, "shift_cm⁻¹": -392.1, "ratio_of_H's_to_D's": 1.361}, {"change": "¹³C in place of ¹²C at C#3", "wavenumber_cm⁻¹": 1475, "shift_cm⁻¹": -2.0}], "by_method_cm⁻¹": {"r²SCAN": 1477, "HSE06": 1457, "PBEsol": 1436, "RPBE": 1449}, "methods'_range_as_%_of_their_mean": 2.8}, {"r²SCAN_wavenumber_cm⁻¹": 691, "degeneracy": 1, "lies": "in the gap between the host's phonon bands, from 644 to 743 cm⁻¹", "motion": "H#1 moves across its bond to C#3: a bend, or wag.", "shares_of_its_kinetic_energy": {"H#1": 0.55, "C#3": 0.03}, "moves_for_a_longest_of_1": {"H#1": "0.71 -0.71 0.01", "C#3": "-0.04 0.05 0.00"}, "direction_of_H#1's_move": "0° from a ⟨110⟩ direction", "isotopes_in_r²SCAN": [{"change": "D in place of H at H#1", "no_value": "It then mixes with other modes, or no longer counts as local."}], "by_method_cm⁻¹": {"r²SCAN": 691, "HSE06": 691, "PBEsol": 665, "RPBE": 679}, "methods'_range_as_%_of_their_mean": 3.8}], "light_atoms_in_r²SCAN": [{"atom": "H#1", "neighbours_Å": {"C#3": 1.105, "Al#2": 1.685}, "angle_between_them_°": 110, "principal_axes": [{"axis": "-0.71 -0.70 -0.06", "force_constant_eV/Å²": 27.8, "own_wavenumber_cm⁻¹": 2739, "quartiles_cm⁻¹": [2840, 2840, 2840]}, {"axis": "-0.05 -0.04 1.00", "force_constant_eV/Å²": 7.57, "own_wavenumber_cm⁻¹": 1429, "quartiles_cm⁻¹": [1480, 1480, 1480]}, {"axis": "-0.71 0.71 -0.01", "force_constant_eV/Å²": 1.53, "own_wavenumber_cm⁻¹": 642, "quartiles_cm⁻¹": [540, 690, 690]}], "harmonic_zero_point_energy_saved_by_D_meV": 85}, {"atom": "Al#2", "neighbours_Å": {"H#1": 1.685, "C#4": 1.905, "C#5": 1.905, "C#6": 1.965, "C#3": 2.306}, "principal_axes": [{"axis": "0.71 -0.70 -0.03", "force_constant_eV/Å²": 25.8, "own_wavenumber_cm⁻¹": 510, "quartiles_cm⁻¹": [280, 370, 570]}, {"axis": "0.14 0.18 -0.97", "force_constant_eV/Å²": 24.4, "own_wavenumber_cm⁻¹": 496, "quartiles_cm⁻¹": [290, 350, 530]}, {"axis": "-0.69 -0.69 -0.23", "force_constant_eV/Å²": 11.3, "own_wavenumber_cm⁻¹": 337, "quartiles_cm⁻¹": [200, 210, 270]}]}], "bonds_by_method_Å": {"H#1–C#3": {"r²SCAN": 1.105, "HSE06": 1.106, "PBEsol": 1.128, "RPBE": 1.116}, "Al#2–H#1": {"r²SCAN": 1.685, "HSE06": 1.697, "PBEsol": 1.715, "RPBE": 1.703}}, "host_crystal": {"primitive_cell_Å": ["2.1783 -2.1783 0.0000", "-2.1783 0.0000 -2.1783", "2.1783 2.1783 0.0000"], "supercell_matrices": {"90 sites": [[1, 2, 4], [-1, 3, 1], [-4, -3, -2]]}}, "run_times": ["r²SCAN relaxation, force constants and local modes, in VASP, in the small cell (91 atoms): 2,407 s on 16 vCPUs (Intel Xeon).", "HSE06 relaxation and displacements, in VASP, in the small cell (91 atoms): 1,209 s on 16 vCPUs (AMD EPYC).", "PBEsol relaxation and displacements, in VASP, in the small cell (91 atoms): 239 s on 16 vCPUs (AMD EPYC).", "RPBE relaxation and displacements, in VASP, in the small cell (91 atoms): 216 s on 16 vCPUs (AMD EPYC).", "r²SCAN single point at another spin, in VASP, in the small cell (91 atoms): 184 s on 16 vCPUs (Intel Xeon)."]}